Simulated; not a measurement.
{"series": "The size of As on a site of Si in crystals with a gap, at the charge -1", "what_changes": "the host", "about": "These values are gathered from the members' own records, and the series may have further members that aren't given here. A pair of members is compared in the methods that have both. The methods disagree on it if two put it in opposite orders, each by more than any stated margin, and it's otherwise too close to tell if one is within that margin. Signs are counted likewise. A percentage is null where the mean size is within the margin. Agreement between methods doesn't show that they're right.", "quantities": [{"quantity": "the relaxation volume with the Fermi level tied to the valence band's edge, in Å³", "methods_and_checks": ["Plane-wave PAW DFT, from supercells' stresses, with each method on its own lattice. Against measurements, and as a share of their mean size, HSE06 missed the volumes of 12 dopants in Si, Ge, GaAs and diamond by 20% on average, the pressure shifts of 16 levels in Si, Ge, GaAs and InP by 19%, and the traceless dipoles of 6 defects in Si and diamond by 26%, with every clear sign right. Most of those levels' shifts are largely the band's own. No other host was checked, and so no oxide or nitride."], "members": [{"member": "α-quartz", "note": "This volume may depend on the supercell."}, {"member": "β-Si3N4", "HSE06": 5.1, "DD-r²SCAN": 4.9, "r²SCAN": 5.3}]}]}